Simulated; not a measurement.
{"reaction": "Al(CH3)(OH)2 + H2O → Al(OH)3 + CH4", "what": "Protolysis in the gas: the OH of H2O takes the place of CH3 on Al, and that leaves with its H.", "about": "One reaction of two uncharged molecules in the gas. The first is a precursor for atomic layer or chemical vapour deposition, a fragment of one or the product of its earlier exchanges, and the other a co-reactant, etchant, by-product or radical that it may meet. Such reactions run where doses overlap, and are only analogues of those on a surface. The reaction was listed by rule, so the same pair may react faster in another way, and its molecules may never have been made. Each is taken as a monomer, though some, such as BH3 and many of Al's, dimerise. Formulas show which atoms are joined, and no multiple bonds.", "method": {"program": "PySCF 2.15.1, in Gaussian basis sets with density fitting. Elements beyond Kr have scalar-relativistic core potentials, and lighter ones no relativity.", "search": "The learned potential OrbMol-v2 searched each molecule's shapes, conformers and spins. It sought the path from random guesses with the bonds half made, and by drawing the free molecules together, and followed each saddle down on both sides. Isomers of one complex are taken to interconvert freely.", "structures": "The lowest few forms of each molecule and the lowest path's saddles were relaxed in ωB97X-D3(BJ), in def2-TZVP with def2-SVP on C and H. So were that path's intermediates, and the reactants' complex and the deepest one where the potential binds them by over 34 kJ/mol, in one whole spin. That functional also gave the harmonic vibrations (by finite differences), the dipoles, the Mayer bond orders and the Hirshfeld charges, whose free atoms are spherical, spin-restricted Hartree–Fock ones.", "energies": "Single points on those structures in def2-TZVPD, with no counterpoise correction. ωB97M-V is the main method, and each molecule has the spin that is lowest in it. Open shells are unrestricted, and so is a singlet saddle, pair's complex or molecule with a partly filled d shell, where ωB97X-D3(BJ) finds that lower. Those states were tested for stability only in that functional, from which the others start. The d⁰ molecules of Cr, Ru and Os were tested too, unless a doubt says otherwise, but are taken as open shells only where all four functionals prefer that by 8 kJ/mol or more, since exact exchange favours it. Other singlet molecules are restricted and untested. r²SCAN has no exact exchange, and usually puts barriers too low. Spin–orbit coupling is left out, but for the levels of free O, OH and halogen atoms, which are from separate first-order PBE0 runs in our DFT code.", "CCSD(T)": "On restricted Hartree–Fock orbitals with a frozen core, in def2-TZVPP, plus MP2's change on going to def2-QZVPP. It isn't extrapolated to a complete basis. Transition metals' outer s and p shells, and the d shells of Ga to Br and In to I, are correlated in these valence bases with no counterpoise correction, which overbinds their saddles and complexes (by up to 26 kJ/mol, or 39%, in a few tests in MP2).", "thermal_terms": "Ideal gases at 1 bar, of rigid rotors with unscaled harmonic vibrations, each in one conformer. The entropy of modes under about 100 cm⁻¹ is damped by Grimme's formula. All the methods share these terms.", "rates": "Transition-state theory from the free reactants over each saddle, with Eckart's tunnelling. That is in series with their meeting, as hard spheres 5 Å across, and with the products' parting, by detailed balance with such a meeting (or for a single product, with its falling apart at kT/h). They're forward rates, in the limit of high pressure, with any complex in a steady state. An error of 10 kJ/mol changes one eightfold at 300 °C. The shared entropies' error can be tenfold too, and isn't in the spread."}, "known_errors": ["Against measurements on small molecules, ωB97M-V missed three of our five marks. Its reaction enthalpies are off by 7 kJ/mol on average (8%) in 27 cases with no transition metal, which passed, and by 20 (24%) in 14 with one, which missed. Its 16 rates of abstraction are off threefold on average, which passed. Its 12 other rates are off twentyfold, and their changes between like cases by 106%, which missed. The worst are its only two of transition metals: Ti(NMe2)4 with NH3 is ten million times too slow, for no known reason, and Fe(CO)4 with H2, which changes spin, 20,000 times too fast. Its 20 activation energies are off by 7 kJ/mol (42%), which missed. In that order CCSD(T), which lacks that Ti case, is off by 6%, 16%, elevenfold, eightfold and 21%. Four more cases have no calculated rate. Nearly all the rates are of silanes and germanes, and none is of Mo, W, Ru, Rh or Ir, nor of an exchange between centres, a silylation, an addition to an oxo or a transfer of O.", "In 47 random cases with a rate, most of them small, a separate search from other random starts gave one over ten times higher in 1 (2%), by 300,000 times, and over ten times lower in 2.", "DFT refines only the potential's lowest saddle for a stage, unless that fails. "], "molecules": {"Al(CH3)(OH)2": {"spin": "singlet", "reacting_bonds": ["Al–C 1.94 Å, order 1.10"], "charges_e": ["Al +0.66"], "dipole_D": 1.51, "symmetry_number": 1}, "H2O": {"spin": "singlet", "reacting_bonds": ["H–O 0.96 Å, order 1.00"], "dipole_D": 2.05, "symmetry_number": 2}, "Al(OH)3": {"spin": "singlet", "reacting_bonds": ["Al–O 1.69 Å, order 1.23"], "charges_e": ["Al +0.72"], "dipole_D": 0.0, "symmetry_number": 3}, "CH4": {"spin": "singlet", "reacting_bonds": ["H–C 1.10 Å, order 1.00"], "dipole_D": 0.0, "symmetry_number": 12}}, "reaction_enthalpy_at_298_K_kJ_mol": {"ωB97M-V": -129.6, "PW6B95-D3(BJ)": -132.0, "PBE0-D3(BJ)": -124.4, "r²SCAN-D4": -134.7, "CCSD(T)": -133.5, "range": "10.3 kJ/mol, 8% of their mean size", "signs": "agree"}, "of_which_zero_point_kJ_mol": 4.3, "reaction_entropy_at_298_K_J_mol_K": -30.9, "ωB97M-V_reaction_free_energy_at_1_bar_kJ_mol": {"100 °C": -118.4, "200 °C": -115.7, "300 °C": -112.9, "400 °C": -110.1}, "paths": [{"whole_spin": "singlet", "tries": 312, "path": "The lowest found. A lower one may exist.", "stages": [{"saddle_between": "the reactants' complex and the products' complex, by descents in DFT", "imaginary_mode_cm-1": "1262i", "enthalpy_over_the_free_reactants_at_298_K_kJ_mol": {"ωB97M-V": -2.7, "PW6B95-D3(BJ)": -2.8, "PBE0-D3(BJ)": -11.7, "r²SCAN-D4": -22.6, "CCSD(T)": 0.7, "range": "23.3 kJ/mol, 288% of their mean size", "signs": "too near zero to tell"}, "of_which_zero_point_kJ_mol": -1.0, "entropy_at_298_K_J_mol_K": -150.9, "parting": ["Al–C 2.11 Å, order 0.69", "H–O 1.19 Å, order 0.48"], "forming": ["Al–O 1.86 Å, order 0.69", "H–C 1.49 Å, order 0.37"], "other_bonds_between_the_two": ["Al–H 1.80 Å, order 0.14"], "charge_on_the_first_reactants_atoms_e": -0.04, "structure_Å": "Al 0.00 0.00 0.00; C -1.48 0.17 -1.49; H -1.62 1.21 -1.82; H -1.78 -0.50 -2.32; H -2.22 -0.04 -0.70; O 0.28 1.46 0.83; H 0.44 2.31 0.41; O -0.18 -1.43 0.91; H -0.21 -1.44 1.87; O 1.06 -0.40 -1.47; H 1.38 -1.31 -1.55; H -0.08 -0.26 -1.78"}], "lowest_complexes_found": [{"what": "the reactants' complex", "enthalpy_over_the_free_reactants_at_298_K_kJ_mol": {"ωB97M-V": -79.4, "PW6B95-D3(BJ)": -77.7, "PBE0-D3(BJ)": -78.2, "r²SCAN-D4": -82.7, "range": "5.0 kJ/mol, 6% of their mean size", "signs": "agree"}, "entropy_at_298_K_J_mol_K": -138.0, "parting": ["Al–C 1.95 Å, order 1.07", "H–O 0.97 Å, order 0.94"], "forming": ["Al–O 1.99 Å, order 0.51", "H–C 3.84 Å, order 0.00"], "charge_on_the_first_reactants_atoms_e": -0.26}]}], "rates": {"°C": [100, 200, 300, 400], "log10_rate_constant_cm3_per_molecule_and_s": {"ωB97M-V": [-13.8, -13.7, -13.7, -13.6], "PW6B95-D3(BJ)": [-13.8, -13.7, -13.7, -13.6], "PBE0-D3(BJ)": [-12.7, -12.8, -12.9, -12.9], "r²SCAN-D4": [-11.1, -11.6, -11.9, -12.0], "CCSD(T)": [-14.1, -14.0, -13.9, -13.7], "range": [3.0, 2.4, 2.0, 1.7]}, "ωB97M-V_log10_chance_per_collision": [-4.6, -4.6, -4.5, -4.4], "ωB97M-V_limited_at_300_°C_by": "a saddle", "ωB97M-V_tunnelling_factor_at_the_highest_saddle": [1.2, 1.1, 1.1, 1.0]}, "run_times": ["search over shapes, conformers and spins, with the learned potential OrbMol-v2, 4 runs (3 to 9 atoms): 9 to 40 s each on 4 vCPUs (AMD EPYC, Intel Xeon).", "ωB97X-D3(BJ) relaxations and vibrations, and single points in four functionals, in PySCF, 4 runs (3 to 9 atoms): 15 to 334 s each on 4 vCPUs (AMD EPYC).", "search for a reaction's path, with the learned potential OrbMol-v2, 2 runs (12 atoms): 323 to 463 s each on 16 vCPUs (AMD EPYC).", "ωB97X-D3(BJ) saddle search and vibrations, and single points in four functionals, in PySCF (12 atoms): 651 s on 8 vCPUs (AMD EPYC).", "ωB97X-D3(BJ) relaxation of a complex, its vibrations, and single points in four functionals, in PySCF (12 atoms): 272 s on 8 vCPUs (AMD EPYC).", "CCSD(T) in a triple-zeta basis, and MP2 in that and a quadruple-zeta one, in PySCF, 2 runs (9 to 12 atoms): 70 to 266 s each on 8 vCPUs (AMD EPYC).", "CCSD(T) in a triple-zeta basis, and MP2 in that and a quadruple-zeta one, in PySCF, 3 runs (3 to 7 atoms): 5 to 136 s each on 4 vCPUs (AMD EPYC)."]}